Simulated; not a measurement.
{"film": "amorphous In–Y oxide (In:Y = 5:1)", "defect": "an oxygen vacancy", "series": "Oxygen vacancies in amorphous In–Y oxide (In:Y = 5:1), from site to site", "method": "Plane-wave PAW DFT in our DFT code, at the one k-point (¼, ¼, ¼) and at the film's own fixed lattice. r²SCAN found the structures, with the middle of a smooth cutoff at 330 eV in the searches and then at 540 eV. HSE06, DD-PBE0 and HISS are single points at those structures, at 510 eV. DD-PBE0 has 1/ε∞ = 0.248 of exact exchange, by the film's calculated ε∞, and HISS is a double range-separated hybrid. An even number of electrons was relaxed without spin, and then tested for a lower magnetic state in r²SCAN, but in the hybrids only at saddles with a narrow gap. \"HSE06, relaxed\" is no single point, but has each structure converged again in HSE06. At each charge DFT relaxed starting structures about the site, and for a full shell that stayed there a learned potential proposed more. The lowest form at the site was taken, which needn't be the lowest in the cell. Where hops were searched, it then settled, step by step, into any lower minimum that it reaches with its electrons kept, either over less than 0.2 eV or, if that minimum is no hop away, by a way no higher than its lowest hop. Values are for the settled form unless they say otherwise. A vacancy lies at that O site of the perfect film which is left over when all O are matched to those by the least movement, so it can move while trapped electrons stay on some of the same metals. An ionised one often settles at another site, and its main level then includes that move. Annealing, which wasn't done, would let an ionised one find lower sites and the glass close up further about it, and so raise its levels. Where no other start held two electrons, some moved metals or an O by 1 to 3 Å to make room for them, and how fast such a form arises is unknown. A hop moves an O or H by over 1.5 Å to another site, or changes what an H is bonded to. It keeps any trapped electrons at every minimum and saddle on its way, and in r²SCAN has a barrier back of at least 0.15 eV. Its barrier is r²SCAN's highest saddle over the start, with no zero-point energy or correction for images. Where it has several, those within 0.1 eV of that one were tested too, and some lower ones, as where its prefactor is large. Its rate adds the waiting time over any of them that lengthens the wait by a quarter or more in some method. An untested one may still be the slowest. A rate is along that one way, and counts no time in any minimum but the start. A hop's end may fall further. A single hop may be undone, so these aren't the activation energies of diffusion. Climbing-image nudged elastic bands (NEBs) ran towards the likeliest neighbouring minima. A saddle was sought at each hump, and any that converged was relaxed down both sides, until saddles, or NEBs with no hump, joined the two ends, or a few rounds had run. The lowest hops found are given, with each sort of end in turn. Rates are from harmonic transition-state theory with quantum modes and no thermal expansion, times Skodje and Truhlar's tunnelling factor for a parabolic barrier. A prefactor is one saddle's rate divided by exp(−barrier/kT), so it includes the zero-point energy, which the barrier leaves out. Every method's rate has r²SCAN's prefactor, in which any other mode within 15 cm⁻¹ of zero counts as 15. The modes are the whole cell's, at the lower cutoff. Structures and charges are r²SCAN's. A metal counts as bonded to O and to H within 2.65 and 2.45 Å for In and 2.95 and 2.7 Å for Y. A bond to O is broken or made if it passes that by 0.15 Å on both sides. Coordinates are in Å from the O, the vacant site, the H or the middle of two H.", "film's_making": "The film is modelled by 6 cubic and periodic cells of 150 atoms, with no surface and no hydrogen of their own. They're fully oxidised (In at +3, Y at +3), so no cation dopes them, and they have no carriers. A learned potential cooled each from a melt, at 30 K/ps from 1,900 to 700 K, at no pressure. Its cations began mixed at random, and cells so small can't show whether they would separate. 2 more of this film's cells were dropped for beginning to crystallise. r²SCAN relaxed the cells to zero pressure, though a cube keeps a shear stress, mostly of 1 to 2 GPa, and aged them: it put a vacancy (neutral, and +2) or a proton at each O, or a hydride beside each metal atom, relaxed, undid that and relaxed again, and kept forms that were over 0.04 eV lower with no O–O or metal–metal bond. A wider search can still find lower ones. A sputtered or ALD film isn't made so, and its structure may differ.", "known_errors": "A random sample of defects was repeated, across some tens of amorphous oxides of In or Sn with various other cations. At the same structures, 55 r²SCAN barriers differed in VASP by 0.04 eV (root mean square; 5% of their mean). Against the RPA at the same structures, 227 barriers differed by 14% of their mean in r²SCAN, 8% in HSE06, 7% in DD-PBE0 and 18% in HISS (root mean squares). On average r²SCAN's were 7% lower, and HISS's 7% higher. The following tests are of the same methods in amorphous In–Ga–Zn oxides, and not in this film. At 34 sites r²SCAN's search was repeated with twice the effort and another seed. Of their 50 lowest barriers, 37 stayed within 0.05 eV. The rest moved by a median of 24%, and three several-fold, mostly as the defect began in another form. At the full cutoff and with opposite finite differences, 12 hops' r²SCAN prefactors moved by 0.08 of a decade (root mean square; 20%), but the harmonic approximation itself wasn't tested. Converged again in cells eight times as large, in r²SCAN at the lower cutoff, 61 barriers moved by 0.10 eV (root mean square; 12% of their mean), and most where the defect rearranges the film widely. Nine more had saddles whose filled level lay over r²SCAN's conduction edge or within 0.3 eV of it, and at least four of those ionised. Even with their electrons kept at the defect, the nine fell by 25% on average (17% in HSE06 at those structures), and two by over 75%. ", "lab_check": "Nothing that this method gives for defects in this film has been checked against measurements. Against six measured amorphous oxides with Sn or Mg, HSE06's gaps were on average 31% too narrow, and HISS's and DD-PBE0's 12 and 15% off (root mean squares). What follows is of the same method in oxides of In, Ga and Zn alone. We found no measured barrier or rate that is known to be this defect's, so these values are unchecked. Models of films' anneals and transistors' drift that were built on like calculations have missed their tests against measurements.", "cell": {"atoms": "In50 Y10 O90", "side_Å": 12.65, "film's_density_g/cm³": 6.63}, "site": "cell 4, site 79 (In4), an O that was chosen at random, apart from its cell's others, but its defect then led to a lower form of the cell, in which it needn't be a typical one", "charges": [{"charge": "+2", "start": {"vacant_O_site_in_the_perfect_film,_which_isn't_the_chosen_one": {"its_metals_(and_how_many_O_each_has)": "In at 2.07 Å (6 O), In at 2.08 Å (5 O), Y at 2.19 Å (7 O)", "Bader_charge_e": -1.31, "electron's_potential_energy_over_the_mean_at_O_eV": 0.53}}, "search": "32 relaxations at neighbouring places, 69 NEBs and 82 saddles", "hops": [{"hop": "the vacancy moves", "saddles_on_the_way": 1, "film's_change": {"furthest_move": "O by 1.52 Å", "move_over_0.5_Å": "3 O", "bonds_broken": "3 In–O", "bonds_made": "2 In–O"}, "saddle": {"its_unstable_mode_moves_most": "O", "moving_O's_metals": "In at 2.09 Å (5 O), Y at 2.36 Å (6 O), In at 2.44 Å (6 O), In at 2.55 Å (6 O)", "atoms_within_3.5_Å_of_the_moving_O_xyz": "O 0.00 0.00 0.00; In -1.79 0.33 -1.03; Y 1.29 1.10 -1.65; In -0.22 -2.43 0.12; In -0.72 1.85 1.60; O -1.76 -1.83 -1.23; O -1.87 2.30 -0.30; O 2.05 2.31 -0.05; O -0.72 1.47 -2.70; O -0.92 -2.38 2.02; O 2.41 0.04 2.24; O -2.08 0.52 2.69", "imaginary_wavenumber_cm⁻¹": 102}, "end": {"metals_about_the_emptied_site": "In3Y"}, "end_over_the_start_eV": {"r²SCAN": 0.11, "HSE06": 0.13, "DD-PBE0": 0.13, "HISS": 0.13}, "barrier_eV": {"r²SCAN": 0.32, "HSE06": 0.42, "DD-PBE0": 0.42, "HISS": 0.53, "HSE06, relaxed": 0.43}, "barrier's_range_across_methods": {"eV": 0.21, "percent_of_their_mean": 51}, "zero-point_change_eV": -0.05, "rates": {"100 °C": {"prefactor_THz": 140.0, "log10_of_the_rate_per_second": {"r²SCAN": 9.9, "HSE06": 8.4, "DD-PBE0": 8.4, "HISS": 7.0, "HSE06, relaxed": 8.4}, "range_in_decades": 2.9}, "250 °C": {"prefactor_THz": 120.0, "log10_of_the_rate_per_second": {"r²SCAN": 11.0, "HSE06": 10.0, "DD-PBE0": 10.0, "HISS": 9.0, "HSE06, relaxed": 10.0}, "range_in_decades": 2.1}, "400 °C": {"prefactor_THz": 120.0, "log10_of_the_rate_per_second": {"r²SCAN": 11.7, "HSE06": 10.9, "DD-PBE0": 10.9, "HISS": 10.1, "HSE06, relaxed": 10.9}, "range_in_decades": 1.6}}, "notes": ["At the end, relaxing in HSE06 led to another structure, with a move of 0.7 Å, so that has no value."]}, {"hop": "the vacancy moves", "saddles_on_the_way": 4, "film's_change": {"furthest_move": "O by 2.59 Å", "move_over_0.5_Å": "6 O, 1 Y and 3 In", "bonds_broken": "7 In–O and 2 Y–O", "bonds_made": "8 In–O and 4 Y–O"}, "saddle": {"its_unstable_mode_moves_most": "O", "moving_O's_metals": "In at 2.03 Å (4 O), In at 2.29 Å (5 O), In at 2.43 Å (6 O), In at 2.65 Å (6 O)", "atoms_within_3.5_Å_of_the_moving_O_xyz": "O 0.00 0.00 0.00; In 0.99 -1.50 -0.94; In -0.33 1.14 -1.96; In -2.36 -0.56 -0.01; O -1.44 -0.75 -2.09; In -0.67 -0.44 2.53; O -2.08 0.79 1.68; O -0.51 2.69 -0.58; In 1.36 2.51 0.64; O 0.41 1.92 2.36; O 2.40 -1.99 0.55; O -0.38 -2.48 2.20", "imaginary_wavenumber_cm⁻¹": 78}, "end": {"metals_about_the_emptied_site": "In3"}, "end_over_the_start_eV": {"r²SCAN": 0.24, "HSE06": 0.2, "DD-PBE0": 0.21, "HISS": 0.3, "HSE06, relaxed": 0.21}, "barrier_eV": {"r²SCAN": 1.26, "HSE06": 1.35, "DD-PBE0": 1.36, "HISS": 1.57, "HSE06, relaxed": 1.34}, "barrier's_range_across_methods": {"eV": 0.31, "percent_of_their_mean": 22}, "zero-point_change_eV": -0.06, "other_saddles_that_slow_it": [{"over_r²SCAN's_highest_eV": {"r²SCAN": -0.1, "HSE06": -0.08, "DD-PBE0": -0.08, "HISS": -0.1}, "imaginary_wavenumber_cm⁻¹": 67, "zero-point_change_eV": -0.05, "prefactor_THz": {"100 °C": 240.0, "250 °C": 220.0, "400 °C": 210.0}}], "rates": {"100 °C": {"prefactor_THz": 870.0, "log10_of_the_rate_per_second": {"r²SCAN": -2.1, "HSE06": -3.5, "DD-PBE0": -3.5, "HISS": -6.3, "HSE06, relaxed": -3.3}, "range_in_decades": 4.2}, "250 °C": {"prefactor_THz": 770.0, "log10_of_the_rate_per_second": {"r²SCAN": 2.6, "HSE06": 1.6, "DD-PBE0": 1.6, "HISS": -0.3, "HSE06, relaxed": 1.8}, "range_in_decades": 3.0}, "400 °C": {"prefactor_THz": 740.0, "log10_of_the_rate_per_second": {"r²SCAN": 5.2, "HSE06": 4.5, "DD-PBE0": 4.4, "HISS": 2.9, "HSE06, relaxed": 4.6}, "range_in_decades": 2.3}}, "notes": ["Its rates count the other saddle given too, while the barrier and the prefactor beside them are those of r²SCAN's highest alone. A height over it is from single points at both saddles, as the search left them, with spin tested only at a narrow gap. Relaxed HSE06 takes HSE06's."]}, {"hop": "the vacancy moves", "saddles_on_the_way": 4, "film's_change": {"furthest_move": "O by 2.49 Å", "move_over_0.5_Å": "11 O, 1 Y and 6 In", "bonds_broken": "10 In–O and 3 Y–O", "bonds_made": "10 In–O and 4 Y–O"}, "saddle": {"its_unstable_mode_moves_most": "O", "moving_O's_metals": "In at 2.05 Å (5 O), In at 2.14 Å (6 O)", "atoms_within_3.5_Å_of_the_moving_O_xyz": "O 0.00 0.00 0.00; In -1.43 -0.42 1.41; In -0.02 0.82 -1.98; In -0.19 -2.36 -1.24; O -1.44 -0.81 -2.26; In 1.48 2.43 0.88; O 0.08 -1.00 2.86; O 1.23 2.44 -1.38; O 1.93 -2.14 -1.33; O 3.00 1.01 0.39; O -1.58 2.22 -1.70; O -1.81 -2.48 1.14; O -3.34 0.34 0.24; In -2.47 2.32 0.13", "imaginary_wavenumber_cm⁻¹": 167}, "end": {"metals_about_the_emptied_site": "In3"}, "end_over_the_start_eV": {"r²SCAN": -0.32, "HSE06": -0.47, "DD-PBE0": -0.46, "HISS": -0.55, "HSE06, relaxed": -0.48}, "barrier_eV": {"r²SCAN": 1.27, "HSE06": 1.39, "DD-PBE0": 1.39, "HISS": 1.59, "HSE06, relaxed": 1.39}, "barrier's_range_across_methods": {"eV": 0.31, "percent_of_their_mean": 22}, "zero-point_change_eV": -0.06, "other_saddles_that_slow_it": [{"over_r²SCAN's_highest_eV": {"r²SCAN": -0.11, "HSE06": -0.12, "DD-PBE0": -0.12, "HISS": -0.12}, "imaginary_wavenumber_cm⁻¹": 67, "zero-point_change_eV": -0.05, "prefactor_THz": {"100 °C": 240.0, "250 °C": 220.0, "400 °C": 210.0}}], "rates": {"100 °C": {"prefactor_THz": 1100.0, "log10_of_the_rate_per_second": {"r²SCAN": -2.2, "HSE06": -3.8, "DD-PBE0": -3.8, "HISS": -6.4, "HSE06, relaxed": -3.8}, "range_in_decades": 4.2}, "250 °C": {"prefactor_THz": 960.0, "log10_of_the_rate_per_second": {"r²SCAN": 2.6, "HSE06": 1.5, "DD-PBE0": 1.4, "HISS": -0.4, "HSE06, relaxed": 1.5}, "range_in_decades": 3.0}, "400 °C": {"prefactor_THz": 920.0, "log10_of_the_rate_per_second": {"r²SCAN": 5.2, "HSE06": 4.3, "DD-PBE0": 4.3, "HISS": 2.9, "HSE06, relaxed": 4.4}, "range_in_decades": 2.3}}, "notes": ["Its rates count the other saddle given too, while the barrier and the prefactor beside them are those of r²SCAN's highest alone. A height over it is from single points at both saddles, as the search left them, with spin tested only at a narrow gap. Relaxed HSE06 takes HSE06's."]}]}, {"charge": "0", "start": {"vacant_O_site_in_the_perfect_film": {"its_metals_(and_how_many_O_each_has)": "In at 2.18 Å (5 O), In at 2.20 Å (5 O), In at 2.20 Å (6 O), In at 2.31 Å (6 O)", "Bader_charge_e": -1.3, "electron's_potential_energy_over_the_mean_at_O_eV": -0.25}, "trapped_electrons": {"of_the_highest_filled_level": "In with 4 O has 17% (and gains 0.54 e), In with 4 O has 14% (and gains 0.53 e)", "closest_of_those_metals": "In–In at 2.86 Å, against 3.17 in the perfect film"}}, "search": "12 relaxations at neighbouring places, 16 NEBs and 18 saddles", "ionising": "It can give electrons to the conduction band. In r²SCAN the lowest such way found has its top 0.84 eV over the start. That is only an upper bound, and has no rate, since the band lies well over its true edge at this k-point.", "hops": [{"hop": "the vacancy moves", "saddles_on_the_way": 2, "film's_change": {"furthest_move": "O by 2.78 Å", "move_over_0.5_Å": "1 O and 1 In", "bonds_broken": "3 In–O and 1 Y–O", "bonds_made": "3 In–O"}, "saddle": {"its_unstable_mode_moves_most": "O", "moving_O's_metals": "In at 2.14 Å (5 O), In at 2.24 Å (4 O), In at 2.28 Å (5 O), In at 2.29 Å (5 O)", "atoms_within_3.5_Å_of_the_moving_O_xyz": "O 0.00 0.00 0.00; In 1.37 0.88 -1.39; In 1.36 -1.03 1.45; In -0.97 1.96 0.64; In -1.17 -1.84 -0.70; O 0.36 2.60 -0.81; O 0.17 -2.68 0.70; O -2.66 -1.16 0.55; O -0.02 -2.03 -2.43; In -2.60 0.63 -2.04; O -1.81 1.45 2.43; O 3.02 1.58 -0.18", "imaginary_wavenumber_cm⁻¹": 134}, "end": {"trapped_electrons": {"of_the_highest_filled_level": "In with 3 O has 37% (and gains 0.99 e)"}, "metals_about_the_emptied_site": "In2Y2"}, "end_over_the_start_eV": {"r²SCAN": -0.46, "HSE06": -0.47, "DD-PBE0": -0.48, "HISS": -0.59, "HSE06, relaxed": -0.47}, "barrier_eV": {"r²SCAN": 0.6, "HSE06": 0.8, "DD-PBE0": 0.87, "HISS": 1.11, "HSE06, relaxed": 0.81}, "barrier's_range_across_methods": {"eV": 0.51, "percent_of_their_mean": 61}, "zero-point_change_eV": -0.03, "rates": {"100 °C": {"prefactor_THz": 31.0, "log10_of_the_rate_per_second": {"DD-PBE0": 1.8}}, "250 °C": {"prefactor_THz": 28.0, "log10_of_the_rate_per_second": {"DD-PBE0": 5.1}}, "400 °C": {"prefactor_THz": 27.0, "log10_of_the_rate_per_second": {"DD-PBE0": 6.9}}}, "notes": ["At the saddle, in r²SCAN, HSE06, HISS and relaxed HSE06, the highest filled level lies over the conduction edge or within 0.3 eV of it, so in a larger cell the band may take its electrons.", "At the saddle, in HISS, two electrons are unpaired, though the structure was found without spin.", "At the saddle, the program warns of gap_may_close in HSE06, DD-PBE0 and relaxed HSE06."]}], "notes": ["The search went on past any minimum in which its electrons stayed on the same two metals, or in the same lone pair of a Sn, Sb or Ge, and counted that as its own site."]}], "note_on_the_runs": "A run of rough relaxations has up to four, with the time of all and the steps of the longest.", "run_times": ["rough r²SCAN relaxations of a search, in our DFT code, 16 runs (149 atoms): 124 to 964 s each on 4 vCPUs (AMD EPYC, Intel Xeon).", "rough r²SCAN bands, with their saddles and descents, in our DFT code, 85 runs (149 atoms): 87 to 4,517 s each on 4 vCPUs (AMD EPYC, Intel Xeon).", "r²SCAN saddle search and single point, in our DFT code, 6 runs (149 atoms): 230 to 682 s each on 8 vCPUs (AMD EPYC, AMD EPYC 9755, Intel Xeon).", "single points in HSE06, DD-PBE0, HISS, with the search for lower states, in our DFT code, 8 runs (149 atoms): 39 to 247 s each on one H100.", "HSE06 saddle search and single point, in our DFT code, 4 runs (149 atoms): 29 to 42 s each on one H100.", "r²SCAN relaxation and single point, in our DFT code, 4 runs (149 atoms): 177 to 515 s each on 8 vCPUs (AMD EPYC, Intel Xeon).", "HSE06 relaxation and single point, in our DFT code, 4 runs (149 atoms): 20 to 29 s each on one H100.", "the whole cell's rough r²SCAN force constants, by finite differences, in our DFT code, 7 runs (149 atoms): 132 to 163 s each on one H100.", "single points in r²SCAN, HSE06, DD-PBE0, HISS, with the search for lower states, in our DFT code, 3 runs (149 atoms): 46 to 49 s each on one H100."]}